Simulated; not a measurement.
{"formula": "Al4SnSe7", "space_group": "Pc", "property": "band gap", "method": {"name": "HSE06, without phonons or spin–orbit coupling, but for the values that name the coupling", "program": "dft", "known_error": "In our tests on 150 semiconductors to which it gave 1 to 4 eV, HSE06 missed the measured gap by 0.3 eV on average, and was up to about 1 eV too narrow in ionic ones."}, "notes": ["HSE06's band edges were sought on its k-mesh, at points where the ground state's bands lie at or near their edges, and where its own levels pointed to a narrower gap. So a place that symmetry doesn't fix is usually taken from those bands, and is only rough.", "The change that spin–orbit coupling makes to the gap is from HSE06 made self-consistent with it.", "In our tests on 16 gaps under 4 eV, HSE06 with the coupling was 0.2 eV narrower than measured on average, and it can be 1 eV narrower in an ionic crystal.", "Coordinates of k are in the reciprocal axes of the conventional cell."], "structure": {"cell": {"a": 7.597, "b": 6.685, "c": 13.022, "beta": 106.45}, "sites": [["Al", "2a", 0, 0.0598, 0], ["Al", "2a", 0.2489, 0.4235, 0.5067], ["Al", "2a", 0.3708, 0.2467, 0.2404], ["Al", "2a", 0.5041, 0.0722, 0.0025], ["Sn", "2a", 0.8457, 0.3657, 0.1917], ["Se", "2a", 0.0914, 0.0582, 0.1922], ["Se", "2a", 0.2144, 0.2437, 0.9266], ["Se", "2a", 0.3669, 0.4165, 0.693], ["Se", "2a", 0.4807, 0.2654, 0.4364], ["Se", "2a", 0.6058, 0.053, 0.1946], ["Se", "2a", 0.7304, 0.2618, 0.9534], ["Se", "2a", 0.958, 0.2732, 0.4354]], "relaxed_in": "r²SCAN+rVV10", "starting_structure": "a guess, made by putting other elements into another crystal's structure, and relaxing or resizing it with learned potentials"}, "values": {"band_gap_eV": 3.21, "gap_type": "indirect", "valence_top_at": "zone-boundary point k = (0.5, 0, 0)", "conduction_bottom_at": "near k = (0.01, 0.25, 0.12)", "least_direct_gap_eV": 3.43, "least_direct_gap_at": "Γ", "band_gap_with_spin_orbit_eV": 3.15, "least_direct_gap_with_spin_orbit_eV": 3.32}, "ground_state": {"method": "r²SCAN+rVV10", "program": "dft", "energy_above_hull_meV_per_atom": 0, "band_gap_eV": 2.81, "band_gap_with_spin_orbit_eV": 2.74, "magnetic_order": "none"}, "run_times": {"this_property": ["HSE06 single point with band energies (24 atoms, 18 k-points, bands at 9 k-points): 61 s on 32 vCPUs (AMD EPYC).", "HSE06 single point with band energies (24 atoms, 9 k-points, bands at 3 k-points): 42 s on 16 vCPUs (AMD EPYC).", "HSE06+SOC single point with band energies (24 atoms, 9 k-points, bands at 3 k-points): 4.3 min on 32 vCPUs (AMD EPYC).", "Together these used 3.0 vCPU-hours."]}}